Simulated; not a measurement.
{"title": "Ordered monolayers of R–OH (R = dodecyl) on bare Rh(111)", "method": "Plane-wave PAW DFT in VASP 6.6.1, at 0 K with no vibrations. rev-vdW-DF2 relaxed the structures, and r²SCAN+rVV10, optB88-vdW and BEEF-vdW are single points on those. The three vdW-DFs use VASP's recommended PAW datasets at 500 eV, and r²SCAN+rVV10 harder ones at 600 eV. The single points have real-space projectors, a dipole correction and on a metal a finer mesh of k-points than the relaxations. Smearing is Gaussian, of 0.15 eV on a metal and otherwise 0.03, and energies are extrapolated to none. At each density, rigid molecules with extended chains were packed from random starts, the learned potential PET-MAD-S with D3 relaxed and varied the best of those, and DFT relaxed the lowest few. The free molecule is the lowest of up to four conformers, with its chain extended. Where a layer seemed to lie too high it had a further start, which was built from a like layer with another tail or on a like face, or came from a longer search on the potential.", "known_errors": "This kind of calculation missed our marks against measured monolayers, each of which was compared at its measured density, or else at the one with the lowest energy per molecule. For 33 layers the change of work function was off by 0.5 to 0.6 eV (69 to 87%, by the functional), mostly too negative, which is about as poor as guessing one value. Only 8 of those were measured from a clean face, and there rev-vdW-DF2 was off by 0.4 eV (56%). The tilts of 22 were off by 23° (109%), mostly too large. The thicknesses of 13 were off by 18%, and the densities of 18 by 19%, both mostly too small. The energies are unchecked. A second, harder search of 55 random layers found a packing over 0.1 eV lower for 3 of them, by up to 0.3 eV (16%). It moved their changes of work function, which depend strongly on the packing, by about 0.14 eV (12%) on average, and by up to 1.6 eV. Finer k-points moved 16 layers' energies by at most 0.02 eV (0.3% on average). The layer is a perfect crystal with at most three molecules in its cell, on a flat face. So small a cell can space the heads unevenly, which overstates a layer's crowding. A real layer has disordered chains, domains and pinholes, and may rebuild the face, as thiolates do on Cu, Ag and Au by binding adatoms. The search started from the stated form of the head, with acidic protons free to move, so another form may be lower. No barrier to forming the layer, or to its falling apart, was calculated. The energies leave out the entropy that a gas loses on binding, and any solvent, so they don't by themselves say which density forms. ", "face": {"name": "bare Rh(111)", "made": "The slab was cut from the bulk crystal, with 4 atomic layers. The lowest 2 are held at the bulk's places. It keeps the lattice constants of r²SCAN+rVV10, and was relaxed again in each layer's own cell.", "caveat": "In r²SCAN+rVV10 this slab is slightly lower with weak magnetic moments, which are probably an artefact of the functional."}, "molecule": {"formula": "C₁₂H₂₆O", "smiles": "OCCCCCCCCCCCC", "R": "dodecyl"}, "equation": "R–OH → RO* + ½ H₂", "notation": "* marks what is on the face, and a negative energy is downhill from the clean face and the gas. A tilt is from the face's normal, and the thickness runs from the clean face's highest atom to each molecule's highest, both other than H, and is averaged over the cell's molecules. The change of work function is that of the vacuum level over the face, against that under the slab.", "layers": [{"molecules_per_nm²": 5.36, "area_per_molecule_Å²": 18.6, "molecules_in_the_cell": 1, "k_points": "10×10", "energy_of_the_equation_per_molecule_eV": {"rev-vdW-DF2": -1.13, "r²SCAN+rVV10": -1.23, "optB88-vdW": -1.58, "BEEF-vdW": -0.72}, "energy_per_area_in_rev-vdW-DF2_eV_per_nm²": -6.0, "change_of_work_function_eV": {"rev-vdW-DF2": -1.67, "r²SCAN+rVV10": -1.58, "optB88-vdW": -1.62, "BEEF-vdW": -1.46}, "work_function_of_the_clean_slab_eV": {"rev-vdW-DF2": 5.46, "r²SCAN+rVV10": 5.25, "optB88-vdW": 5.47, "BEEF-vdW": 5.36}, "tilt_of_each_tail_degrees": [10], "thickness_Å": 16.4, "gauche_bonds_within_the_cell's_tails": 0, "each_molecule's_bonds_to_the_face_Å": ["O–Rh 2.11, O–Rh 2.12"], "packings_relaxed_with_the_potential": 51, "DFT's_other_packings_above_it_eV_per_molecule": [0.05, 0.23]}, {"molecules_per_nm²": 4.6, "area_per_molecule_Å²": 21.7, "molecules_in_the_cell": 2, "k_points": "5×9", "energy_of_the_equation_per_molecule_eV": {"rev-vdW-DF2": -1.25, "r²SCAN+rVV10": -1.43, "optB88-vdW": -1.69, "BEEF-vdW": -0.64}, "energy_per_area_in_rev-vdW-DF2_eV_per_nm²": -5.7, "change_of_work_function_eV": {"rev-vdW-DF2": -1.84, "r²SCAN+rVV10": -1.76, "optB88-vdW": -1.8, "BEEF-vdW": -1.64}, "work_function_of_the_clean_slab_eV": {"rev-vdW-DF2": 5.46, "r²SCAN+rVV10": 5.25, "optB88-vdW": 5.47, "BEEF-vdW": 5.36}, "tilt_of_each_tail_degrees": [39, 38], "thickness_Å": 13.6, "gauche_bonds_within_the_cell's_tails": 0, "each_molecule's_bonds_to_the_face_Å": ["O–Rh 2.14, O–Rh 2.15", "O–Rh 2.14, O–Rh 2.14, O–Rh 2.15"], "packings_relaxed_with_the_potential": 80, "DFT's_other_packings_above_it_eV_per_molecule": [0.0, 0.08]}, {"molecules_per_nm²": 4.02, "area_per_molecule_Å²": 24.9, "molecules_in_the_cell": 1, "k_points": "9×9", "energy_of_the_equation_per_molecule_eV": {"rev-vdW-DF2": -1.31, "r²SCAN+rVV10": -1.48, "optB88-vdW": -1.75, "BEEF-vdW": -0.81}, "energy_per_area_in_rev-vdW-DF2_eV_per_nm²": -5.3, "change_of_work_function_eV": {"rev-vdW-DF2": -2.05, "r²SCAN+rVV10": -1.97, "optB88-vdW": -2.02, "BEEF-vdW": -1.88}, "work_function_of_the_clean_slab_eV": {"rev-vdW-DF2": 5.47, "r²SCAN+rVV10": 5.24, "optB88-vdW": 5.46, "BEEF-vdW": 5.36}, "tilt_of_each_tail_degrees": [45], "thickness_Å": 12.6, "gauche_bonds_within_the_cell's_tails": 0, "each_molecule's_bonds_to_the_face_Å": ["O–Rh 2.12, O–Rh 2.14, O–Rh 2.15"], "packings_relaxed_with_the_potential": 60, "DFT's_other_packings_above_it_eV_per_molecule": [0.05, 0.06, 0.09]}], "between_the_densities": {"molecules_per_nm²_with_the_lowest_energy_per_molecule": {"rev-vdW-DF2": 4.02, "r²SCAN+rVV10": 4.02, "optB88-vdW": 4.02, "BEEF-vdW": 4.02}, "one_density_is_within_0.05_eV_of_the_lowest_in_every_method": true, "energy_of_each_added_molecule_eV": {"from 4.02 to 4.60 per nm²": {"rev-vdW-DF2": -0.8, "r²SCAN+rVV10": -1.1, "optB88-vdW": -1.2, "BEEF-vdW": 0.6}, "from 4.60 to 5.36 per nm²": {"rev-vdW-DF2": -0.4, "r²SCAN+rVV10": 0.0, "optB88-vdW": -0.9, "BEEF-vdW": -1.2}}, "note": "An added molecule's energy is a small difference between two layers, which magnifies their errors several times."}, "structure_of_one_layer": {"molecules_per_nm²": 4.6, "cell_Å": [[-6.696, -6.959, 0.0], [4.018, -2.32, 0.0], [0.0, 0.0, 42.0]], "atoms_Å": ["Rh 2.68 -3.09 1.00 held", "Rh 0.00 -1.55 3.19 held", "Rh 1.34 -2.33 5.33", "Rh 2.68 -3.12 7.56", "Rh 0.00 -3.09 1.00 held", "Rh 1.34 -3.87 3.19 held", "Rh -1.37 -2.31 5.42", "Rh -0.03 -3.07 7.50", "Rh -2.68 -7.73 1.00 held", "Rh -5.36 -6.19 3.19 held", "Rh -4.01 -6.96 5.33", "Rh -2.65 -7.72 7.55", "Rh 1.34 -0.77 1.00 held", "Rh 2.68 -1.55 3.19 held", "Rh 0.02 -0.02 5.37", "Rh 1.34 -0.76 7.53", "Rh -1.34 -5.41 1.00 held", "Rh 0.00 -6.19 3.19 held", "Rh -2.66 -4.65 5.38", "Rh -1.32 -5.40 7.60", "Rh -4.02 -5.41 1.00 held", "Rh -2.68 -6.19 3.19 held", "Rh -1.35 -6.97 5.39", "Rh -4.00 -5.42 7.50", "Rh -2.68 -3.09 1.00 held", "Rh -1.34 -3.87 3.19 held", "Rh -0.01 -4.64 5.33", "Rh -2.72 -3.07 7.60", "O -0.02 -5.47 9.30", "C 0.08 -4.35 10.16", "C -1.02 -4.26 11.20", "C -0.80 -3.01 12.06", "C -1.78 -2.84 13.23", "C -1.51 -1.56 14.02", "C -2.44 -1.37 15.22", "C -2.16 -0.08 16.00", "C -3.07 0.11 17.21", "C -2.78 1.39 17.99", "C -3.68 1.59 19.21", "C -3.39 2.88 19.97", "C -4.26 3.07 21.21", "H 0.06 -3.38 9.56", "H 1.08 -4.38 10.64", "H -1.00 -5.17 11.83", "H -2.00 -4.23 10.69", "H -0.86 -2.12 11.40", "H 0.23 -3.02 12.46", "H -2.82 -2.84 12.85", "H -1.69 -3.71 13.90", "H -1.61 -0.68 13.34", "H -0.46 -1.55 14.36", "H -2.34 -2.24 15.90", "H -3.49 -1.37 14.87", "H -1.10 -0.08 16.33", "H -2.26 0.79 15.32", "H -4.13 0.11 16.88", "H -2.97 -0.76 17.89", "H -2.89 2.26 17.31", "H -1.72 1.39 18.31", "H -3.56 0.72 19.89", "H -4.74 1.58 18.89", "H -2.32 2.89 20.26", "H -3.52 3.74 19.28", "H -5.33 3.07 20.95", "H -4.03 4.02 21.72", "H -4.09 2.26 21.94", "O 2.68 -1.55 9.02", "C 2.60 -1.51 10.45", "C 2.49 -0.08 10.95", "C 2.13 -0.04 12.44", "C 1.94 1.37 12.98", "C 1.51 1.40 14.44", "C 1.30 2.81 14.98", "C 0.87 2.84 16.45", "C 0.66 4.25 17.00", "C 0.22 4.26 18.47", "C 0.03 5.67 19.03", "C -0.41 5.68 20.50", "C -0.54 7.10 21.06", "H 3.50 -2.02 10.85", "H 1.71 -2.09 10.74", "H 1.72 0.44 10.36", "H 3.44 0.46 10.76", "H 2.91 -0.56 13.03", "H 1.20 -0.62 12.60", "H 2.88 1.94 12.85", "H 1.19 1.90 12.35", "H 2.27 0.88 15.06", "H 0.57 0.82 14.56", "H 0.54 3.33 14.37", "H 2.23 3.39 14.86", "H -0.07 2.25 16.57", "H 1.63 2.31 17.06", "H 1.60 4.83 16.89", "H -0.10 4.77 16.39", "H 0.97 3.73 19.08", "H -0.72 3.69 18.57", "H -0.72 6.21 18.42", "H 0.98 6.24 18.93", "H -1.37 5.15 20.59", "H 0.32 5.11 21.10", "H 0.42 7.63 21.02", "H -0.88 7.09 22.11", "H -1.27 7.68 20.48"]}, "run_times": ["rev-vdW-DF2 relaxation of a molecule in VASP, with the learned potential PET-MAD-S choosing the steps, 2 runs (39 atoms): 307 to 348 s each on 32 vCPUs (AMD EPYC).", "single points of a molecule in VASP, in rev-vdW-DF2, optB88-vdW, BEEF-vdW (39 atoms): 486 s on 32 vCPUs (AMD EPYC).", "single points of a molecule in VASP, in r²SCAN+rVV10 (39 atoms): 448 s on 32 vCPUs (AMD EPYC).", "rev-vdW-DF2 relaxation of a molecule in VASP, with the learned potential PET-MAD-S choosing the steps (2 atoms): 160 s on 8 vCPUs (AMD EPYC).", "single points of a molecule in VASP, in rev-vdW-DF2, optB88-vdW, BEEF-vdW (2 atoms): 206 s on 8 vCPUs (AMD EPYC).", "single points of a molecule in VASP, in r²SCAN+rVV10 (2 atoms): 183 s on 8 vCPUs (AMD EPYC).", "search over packings with the learned potential PET-MAD-S and D3, 2 runs (50 to 54 atoms): 252 to 459 s each on 16 vCPUs (AMD EPYC).", "rev-vdW-DF2 relaxation in VASP, with the learned potential PET-MAD-S choosing the steps, 10 runs (12 to 50 atoms): 661 to 5,276 s each on 16 vCPUs (AMD EPYC, Intel Xeon).", "single points in VASP, in rev-vdW-DF2, optB88-vdW, BEEF-vdW, 5 runs (12 to 50 atoms): 2,580 to 6,991 s each on 16 vCPUs (AMD EPYC, Intel Xeon).", "single points in VASP, in r²SCAN+rVV10, 6 runs (12 to 104 atoms): 3,067 to 14,069 s each on 32 vCPUs (AMD EPYC, Intel Xeon).", "single points in VASP, in rev-vdW-DF2, with spin (50 atoms): 1,471 s on 16 vCPUs (AMD EPYC).", "search over packings with the learned potential PET-MAD-S and D3 (104 atoms): 388 s on 32 vCPUs (Intel Xeon).", "rev-vdW-DF2 relaxation in VASP, with the learned potential PET-MAD-S choosing the steps, 7 runs (54 to 104 atoms): 927 to 11,679 s each on 32 vCPUs (AMD EPYC, Intel Xeon).", "single points in VASP, in rev-vdW-DF2, optB88-vdW, BEEF-vdW, 3 runs (54 to 104 atoms): 1,801 to 6,040 s each on 32 vCPUs (AMD EPYC).", "single points in VASP, in rev-vdW-DF2, with spin, 2 runs (54 to 104 atoms): 900 to 1,684 s each on 32 vCPUs (AMD EPYC)."]}